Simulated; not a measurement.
{"property": "nucleation of a metal on a surface: a small cluster, flat against heaped", "metal": "Nb", "atoms": 3, "substrate": "Ti(0001)", "series": ["Nb clusters on Ti(0001), by the number of atoms", "Clusters of 3 atoms on Ti(0001), by the metal", "Clusters of 3 Nb atoms, by the substrate"], "slab": "The slab was cut from the bulk crystal, and its lowest 32 atoms are held. Its cell has 64 atoms.", "method": "Plane-wave PAW DFT, with a dipole correction, a 3×3 k-mesh and 0.15 eV of Gaussian smearing, from which the energies are extrapolated to none. PBEsol (cutoff 420 eV) chose the structures. r²SCAN+rVV10 (450 eV) and RPBE (420 eV) relaxed those again wherever they give a value, with no wider search. Each of these has its own lattice constant, with r²SCAN+rVV10's c/a. In the DFT code each final energy had a search for lower electronic states with collinear spins, which doesn't try every magnetic order. There is no spin–orbit, zero-point or thermal term, and no vibrations were calculated. The free atom is in each method's lowest state, which needn't be the real atom's.", "search": "The learned potentials PET-MAD-S v1.6.0 and PET-OMat-S v1.0.0 (with D3) relaxed 200 random, grown and altered starts, and any that split or came within 4.3 Å of its periodic image was dropped. PBEsol at 420 eV on a 2×2 k-mesh shifted off Γ began to relax 2 of their low structures, and went on with 1, of which 1 had the full settings. A potential also chose some of the relaxations' steps, but every structure here ends on DFT's own forces (at most 0.06 eV/Å, or 0.08 in the other relaxed methods).", "definitions": "A cluster is heaped if an atom sits on top of others, or stands over 1.2 Å above one and clearly further from the slab, so an upright one counts. Any other is called flat, and can be tilted, puckered or even three-dimensional. Either may be a saddle. One under which a bond of the slab has parted counts apart, as reacted. Reactions, alloying and defects weren't searched for. But for their difference, the energies are of the lower of flat and heaped, and a positive binding is a gain.", "known_errors": "This method missed our own marks against measurements. In r²SCAN+rVV10, dimers' binding on metals had a median error of 47% (0.09 eV; always guessing the measured median gives 34%), too strong in 6 of 14, with the right sign in 10 of 11 changes over 0.1 eV. Lone atoms' binding, nearly all on metals, had a median error of 26% (0.53 eV; always guessing the measured median gives 15%), too strong in 21 of 26, with the right sign in 48 of 62 changes over 0.1 eV. Whether the flat cluster of six is the lower gave the observed wetting in 50 of 59 pairs, and wrongly said 'wets' in 9 and 'does not wet' in 0, while guessing that metals alone are wetted gets 50. No nitride, silica or passivated face was among these. A search of twice the effort from another seed, on 25 random pairs of this sort, ended over 0.1 eV lower for 8 of 129 structures and as much higher for 1 (by at most 1.2 eV, or 11% of that one's binding against free atoms). It found 6 forms that the first hadn't, and missed 3. With a denser mesh (and a metal one layer thicker) or a wider sheet, the binding per atom of 12 clusters of four against free atoms moved by at most 0.09 eV (2%). Heaped less flat moved by at most 0.11 eV (10% of its mean size), but for one case whose new search missed the lowest heap, by 2.0 eV.", "doubts": ["Some of these results are doubtful; see the notes after them."], "energies_eV": {"binding per atom, against lone adatoms": {"PBEsol": 0.82, "r²SCAN+rVV10": 0.58, "RPBE": 0.72}, "binding of the last atom, against a lone adatom": {"PBEsol": 1.38, "r²SCAN+rVV10": 1.05, "RPBE": 1.16}, "energy per atom over the bulk metal": {"PBEsol": 0.77, "r²SCAN+rVV10": 0.99, "RPBE": 0.71}, "binding per atom, against free atoms": {"PBEsol": 6.93, "r²SCAN+rVV10": 5.77, "RPBE": 5.68}}, "agreement_on_the_sign": {"binding per atom, against lone adatoms": "all 3 methods agree"}, "forms_not_found": {"heaped": "The potentials' search gave no heaped structure, so DFT tried none."}, "structures_in_PBEsol": {"surface_cell_ang": [[11.6, 0.0], [5.8, 10.05]], "flat": {"shape": "planar", "raised_atoms": 0, "distances_between_neighbours_ang": [2.66, 2.66, 2.66], "each_atom's_nearest_in_the_slab_ang": ["Ti 2.57, Ti 2.72, Ti 2.89, Ti 2.93", "Ti 2.57, Ti 2.73, Ti 2.89, Ti 2.93", "Ti 2.57, Ti 2.73, Ti 2.89, Ti 2.93"], "heights_over_the_clean_slab's_highest_atom_but_H_ang": [1.98, 1.98, 1.98], "largest_move_of_a_slab_atom_but_H_ang": 0.33, "atoms'_Hirshfeld_moments_muB": [0.0, 0.0, 0.0], "moment_of_the_cell_muB": 13.1, "work_function_eV": 3.81, "binding_within_the_cluster_lifted_off_and_frozen_eV": 8.35, "binding_of_that_frozen_cluster_to_the_slab_eV": 12.44, "distance_to_its_periodic_image_ang": 9.4, "atoms_from_its_middle_ang": ["Nb -1.54 -0.03 0.00", "Nb 0.74 1.35 0.00", "Nb 0.80 -1.31 0.00"], "nearest_slab_atoms_ang": ["Ti 1.43 -2.51 -2.18", "Ti 1.46 2.50 -2.18", "Ti -2.90 0.02 -2.18", "Ti 0.00 0.00 -2.25", "Ti -1.34 -2.35 -1.71", "Ti 2.70 0.01 -1.71", "Ti -1.36 2.34 -1.71"]}}, "lone_adatom": {"binding_against_the_free_atom_eV": {"PBEsol": 6.11, "r²SCAN+rVV10": 5.19, "RPBE": 4.96}, "in_PBEsol": {"each_atom's_nearest_in_the_slab_ang": ["Ti 2.27"], "heights_over_the_clean_slab's_highest_atom_but_H_ang": [1.71], "largest_move_of_a_slab_atom_but_H_ang": 0.43, "atoms'_Hirshfeld_moments_muB": [0.7], "moment_of_the_cell_muB": 15.3, "work_function_eV": 4.2}}, "free_atom's_unpaired_electrons": {"PBEsol": 5.0, "r²SCAN+rVV10": 5.0, "RPBE": 5.0}, "bulk_metal_cohesive_energy_eV": {"PBEsol": 7.7, "r²SCAN+rVV10": 6.76, "RPBE": 6.39}, "clean_slab_in_PBEsol": {"work_function_eV": 4.47}, "other_runs": "Those of the lone adatom, the clean slab and the other references are in this pair's record of two atoms, and each smaller cluster's in its own.", "notes_on_the_results": {"doubts": ["Under the flat cluster of 2, the slab's own moment changed by -5 μB in PBEsol.", "The program questioned the state or energy of the lone adatom in PBEsol (unconfirmed_state), the flat cluster of 2 in PBEsol (unconfirmed_state), the flat cluster in PBEsol (unconfirmed_state), the clean slab in PBEsol (unconfirmed_state) and the free atom in PBEsol (fractionally_occupied_shell).", "The clean slab is magnetic in PBEsol, r²SCAN+rVV10 and RPBE, which may be an artefact, and the energies there include whatever of that magnetism the metal quenches."]}, "run_times": ["search for a cluster's structures on the learned potential PET-MAD-S v1.6.0 (67 atoms): 274 s on 8 vCPUs (Intel Xeon).", "search for a cluster's structures on the learned potential PET-OMat-S v1.0.0 (67 atoms): 189 s on 8 vCPUs (Intel Xeon).", "PBEsol points of a first look at a cluster (first steps chosen on PET-MAD-S v1.6.0, corrected to them), in the DFT code (67 atoms): 22 s on one H100.", "PBEsol points of a first look at a cluster (first steps chosen on PET-OMat-S v1.0.0, corrected to them), in the DFT code (67 atoms): 31 s on one H100.", "PBEsol points that relax a cluster, with the search for lower states (first steps chosen on PET-MAD-S v1.6.0, corrected to them), in the DFT code (67 atoms): 73 s on one H100.", "r²SCAN+rVV10 points that relax a cluster, with the search for lower states (first steps chosen on PET-MAD-S v1.6.0, corrected to them), in the DFT code (67 atoms): 47 s on one H100.", "RPBE points that relax a cluster, with the search for lower states (first steps chosen on PET-MAD-S v1.6.0, corrected to them), in the DFT code (67 atoms): 39 s on one H100.", "PBEsol single points of a cluster lifted off its slab, with the search for lower states, in the DFT code (3 atoms): 10 s on one H100."]}